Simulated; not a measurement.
{"material": "Pm-3m Mg₃NF₃(100) on R-3m RbSmS₂(0001)", "family": "junctions of semiconductors and insulators", "design": {"substrate": "RbSmS2", "film": "Mg3NF3", "fit": 1}, "method": "One abrupt interface between two stoichiometric slabs in vacuum, at 0 K, with the film strained to the substrate. Indices are on the axes of each space group's standard setting. Each crystal was relaxed beforehand in r²SCAN+rVV10 in VASP. The learned potential PET-MAD ranked its faces and endings, and with D3 chose the arrangement, and but for magnetic metals and some other magnets set the film's thinning and inner displacements and each slab's far face, which DFT holds as they are. r²SCAN+rVV10 in our DFT code (PAW, 480 eV, dipole correction) relaxed up to 6 Å on each side of the interface, and the same atoms of each slab alone, for up to three pairs of endings. The values are those of the pair with the highest work of separation less the cost of its two cuts, which is the potential's less what the bare slabs gain in DFT. Band edges are those of the unstrained bulk crystals in HSE06, plus any spin–orbit shift from r²SCAN in VASP, lined up by the atoms' potentials in each slab's middle, and followed to the interface along any field there.", "check_against_measurements": {"summary": "The valence offsets were compared with published measurements on 103 pairs, whatever face was measured, and the conduction offsets on 40, many of them derived from measured gaps. They were 0.91 and 0.93 eV off (root mean square). Half of the valence offsets were within 0.38 eV, but 19 missed by over 1 eV, and the worst by 3.9 eV. Sorted afterwards, those with a face that is said to be made neutral by a partly filled plane, or with a warning of a field, did no better than predicting no change, and those with a gap of over 6 eV were about 1.2 eV off. The work and the dipole are unchecked. About a fifth of the library was added after this comparison: most of its magnets, ordered alloys and semimetals, every crystal of over 24 atoms, and those with Pr, Nd or a noble gas.", "properties": {"valence offset": {"bar": "missed, with a mean error in a change of 0.92 eV, against a bar of 0.35 and 1.76 for predicting no change", "least_change_taken_as_resolved": "0.95 eV"}, "conduction offset": {"bar": "missed, with a mean error in a change of 0.70 eV, against a bar of 0.35 and 1.42 for predicting no change", "least_change_taken_as_resolved": "0.95 eV"}}}, "known_limit": "Where our DFT code holds a lanthanide's 4f shell in the core, it uses pslibrary's PAW files with an added f projector. That projector was set by agreement with VASP, so a repeat in VASP isn't wholly independent.", "warnings": ["The 4f electrons of Sm are held in the core, as for a trivalent atom, by pslibrary's PAW files with an added f projector that was set by agreement with VASP.", "Nothing tests how far the two crystals would react in time, or whether this interface could be grown. Other faces, endings or oxygen contents can give very different values."], "caution": "Some of these results are doubtful; see the notes after them.", "substrate": {"formula": "RbSmS2", "space_group": "R-3m", "lattice_lengths_A": [4.138, 4.138, 22.897], "face": "(0001)", "cells_in_the_ending": 2, "outer_planes_before_relaxing": "Rb, S₂ at 2.3 Å", "on_the_relaxed_bare_face": "each element's outermost atom lies at a depth of 0.0 Å for Rb, 2.0 Å for S and 3.5 Å for Sm", "hse06_gap_eV": 3.09, "r2scan_rvv10_gap_without_spin_orbit_coupling_eV": 2.55, "spin_orbit_coupling_included": true, "bare_ionisation_energy_eV": 2.3, "bare_electron_affinity_eV": -0.79}, "film": {"formula": "Mg3NF3", "space_group": "Pm-3m", "lattice_lengths_A": [4.181, 4.181, 4.181], "face": "(100)", "cells_in_the_ending": 1, "outer_planes_before_relaxing": "MgF₂, Mg₂NF at 2.1 Å", "on_the_relaxed_bare_face": "each element's outermost atom lies at a depth of 0.0 Å for F, 0.1 Å for Mg and 2.2 Å for N", "note": "The lattice lengths are the unstrained crystal's, and the bare levels the strained film's.", "hse06_gap_eV": 5.48, "r2scan_rvv10_gap_without_spin_orbit_coupling_eV": 4.52, "spin_orbit_coupling_included": false, "bare_ionisation_energy_eV": 5.31, "bare_electron_affinity_eV": -0.18}, "fit": "5 cells of Mg₃NF₃(100) on 6 of RbSmS₂(0001), with [010] along [11-20], in 89.0 Å² and 247 atoms; the film is strained by +2.9% and −1.0% in the plane and −0.2% along its normal", "values": {"valence_offset_eV": -1.85, "conduction_offset_eV": 0.54, "work_of_separation_J_per_m2": 0.38, "shortest_distance_across_A": 2.64, "interface_dipole_eV": 1.16, "alignment": "straddling (type I), with the lower conduction edge in RbSmS₂ and the higher valence edge in RbSmS₂"}, "standard_errors": {}, "definitions": {"valence_offset_eV": "The film's valence edge less the substrate's.", "conduction_offset_eV": "The film's conduction edge less the substrate's.", "work_of_separation_J_per_m2": "The energy to part the interface into two relaxed slabs, with the film still strained.", "shortest_distance_across_A": "The shortest distance between an atom of the substrate and one of the film.", "interface_dipole_eV": "How far joining raises the film's levels against the substrate's, from where a common vacuum level puts them."}, "search": ["the learned potential PET-MAD, with D3's dispersion, relaxed 32 placings of 2 pairs of endings, and has a work of separation of 0.42 J/m² for this one", "RbSmS₂(0001) is made neutral by a partly filled outer plane, and ends, before relaxing and in 2 cells of its face, in Rb, S₂ at 2.3 Å", "Mg₃NF₃ ends, before relaxing and in one cell of its face, in MgF₂, Mg₂NF at 2.1 Å", "the potential has no spin, and was given Y in place of Sm"], "other_endings": ["in the same DFT with Mg₃NF₃ ending in Mg₂NF, MgF₂ at 2.1 Å, which ranks 0.23 J/m² behind: valence offset −3.47 eV, conduction offset −1.08 eV, dipole +0.31 eV and work of separation 0.16 J/m², with a bare ionisation energy of 6.08 eV for Mg₃NF₃ and N–Rb nearest across (its joined cell's furthest atom, of Rb, moved 0.38 Å)"], "bonding": "shortest distance across 2.64 Å (F–Rb, the film's atom first); contacts within 1.17 times their covalent radii and 0.7 Å of both atoms' shortest: F–Rb 13.5 per nm² at 2.64–2.93 Å, Mg–S 1.1 per nm² at 2.80 Å", "structure": {"cell_A": [[-2.069, 3.584, 0.0], [-18.622, -10.752, 0.0], [0.0, 0.0, 56.0]], "symbols": "Rb S S Sm Sm S S Rb Rb S S Sm Sm S S Rb Rb S S Sm Sm S S Rb Rb S S Sm Sm S S Rb Rb S S Sm Sm S S Rb Rb S S Sm Sm S S Rb Rb S S Sm Sm S S Rb Rb S S Sm Sm S S Rb Rb S S Sm Sm S S Rb Mg Mg N F Mg F F Mg Mg N F Mg F F Mg Mg N F Mg F F Mg Mg N F Mg F F Mg Mg N F Mg F F Mg Mg N F Mg F F Mg Mg N F Mg F F Mg Mg N F Mg F F Mg Mg N F Mg F F Mg Mg N F Mg F F Mg Mg N F Mg F F Mg Mg N F Mg F F Mg Mg N F Mg F F Mg Mg N F Mg F F Mg Mg N F Mg F F Mg Mg N F Mg F F Mg Mg N F Mg F F Mg Mg N F Mg F F Mg Mg N F Mg F F Mg Mg N F Mg F F Mg Mg N F Mg F F Mg Mg N F Mg F F Mg Mg N F Mg F F Mg Mg N F Mg F F Mg Mg N F Mg F F", "substrate_atoms": 72, "positions_from_the_learned_potential_A": [[-4.17, -0.02, 6.64], [-6.2, -1.19, 8.7], [-2.09, -1.2, 8.66], [-2.06, 1.2, 10.08], [-4.16, -2.4, 10.14], [-4.12, 0.01, 11.56], [-6.23, -3.59, 11.56], [-4.14, 2.39, 13.85], [-6.21, -1.19, 13.85], [-6.21, 1.19, 16.16], [-2.07, 1.19, 16.16], [-8.28, -0.0, 17.67], [-4.14, -0.0, 17.67], [-4.14, 2.39, 19.18], [-6.21, -1.19, 19.18], [-2.07, 1.19, 21.49], [-6.21, 1.19, 21.49], [-4.09, 0.03, 23.65], [-0.02, -0.01, 23.66], [-6.12, -1.14, 24.95], [-4.07, 2.43, 25.23], [-2.08, 1.19, 26.6], [-4.13, -2.38, 26.4], [-5.8, -0.95, 28.52], [-10.38, -3.6, 6.64], [-12.41, -4.77, 8.7], [-8.29, -4.79, 8.66], [-8.26, -2.38, 10.08], [-10.37, -5.99, 10.14], [-10.33, -3.57, 11.56], [-12.43, -7.18, 11.56], [-10.35, -1.19, 13.85], [-12.41, -4.78, 13.85], [-12.41, -2.39, 16.16], [-8.28, -2.39, 16.16], [-14.48, -3.58, 17.67], [-10.35, -3.58, 17.67], [-10.35, -1.19, 19.18], [-12.41, -4.78, 19.18], [-8.28, -2.39, 21.49], [-12.41, -2.39, 21.49], [-10.41, -3.62, 24.02], [-6.26, -3.61, 23.63], [-12.51, -4.83, 25.62], [-8.19, -4.73, 25.25], [-8.07, -2.27, 26.52], [-10.41, -6.0, 27.22], [-9.78, -3.25, 28.74], [-16.58, -7.19, 6.64], [-18.61, -8.36, 8.7], [-14.5, -8.37, 8.66], [-14.47, -5.97, 10.08], [-16.58, -9.57, 10.14], [-16.54, -7.16, 11.56], [-0.02, -0.01, 11.56], [-16.55, -4.78, 13.85], [-18.62, -8.36, 13.85], [-18.62, -5.97, 16.16], [-14.48, -5.97, 16.16], [-20.69, -7.17, 17.67], [-16.55, -7.17, 17.67], [-16.55, -4.78, 19.18], [-18.62, -8.36, 19.18], [-14.48, -5.97, 21.49], [-18.62, -5.97, 21.49], [-16.54, -7.15, 23.73], [-12.33, -7.12, 24.02], [-18.71, -8.41, 25.13], [-14.51, -8.38, 25.24], [-14.63, -6.06, 26.77], [-16.67, -9.62, 26.5], [-16.94, -7.38, 28.53], [-7.73, -2.06, 49.19], [-8.55, -4.92, 49.13], [-6.69, -3.85, 49.13], [-9.59, -3.13, 49.36], [-6.69, -3.85, 47.04], [-8.55, -4.92, 47.03], [-7.73, -2.06, 47.03], [-7.72, -2.06, 44.95], [-8.55, -4.92, 44.94], [-6.69, -3.85, 44.94], [-9.59, -3.13, 44.93], [-6.69, -3.85, 42.85], [-8.55, -4.92, 42.85], [-7.72, -2.06, 42.85], [-7.72, -2.06, 40.76], [-8.55, -4.92, 40.76], [-6.69, -3.85, 40.76], [-9.58, -3.13, 40.76], [-6.69, -3.85, 38.68], [-8.55, -4.92, 38.68], [-7.72, -2.06, 38.68], [-7.72, -2.06, 36.59], [-8.55, -4.92, 36.59], [-6.69, -3.85, 36.59], [-9.58, -3.13, 36.59], [-6.72, -3.86, 34.52], [-8.57, -4.93, 34.43], [-7.74, -2.07, 34.51], [-7.71, -2.05, 32.46], [-8.58, -4.94, 32.29], [-6.64, -3.82, 32.46], [-9.58, -3.13, 32.27], [-6.58, -3.78, 30.46], [-8.25, -4.75, 30.28], [-7.61, -1.99, 30.31], [-4.0, 0.09, 49.19], [-4.83, -2.77, 49.13], [-2.97, -1.7, 49.13], [-5.87, -0.98, 49.36], [-2.97, -1.7, 47.04], [-4.83, -2.77, 47.03], [-4.0, 0.09, 47.03], [-4.0, 0.1, 44.95], [-4.82, -2.77, 44.94], [-2.96, -1.7, 44.94], [-5.86, -0.98, 44.93], [-2.96, -1.7, 42.85], [-4.82, -2.77, 42.85], [-4.0, 0.09, 42.85], [-4.0, 0.09, 40.76], [-4.82, -2.77, 40.76], [-2.96, -1.7, 40.76], [-5.86, -0.98, 40.76], [-2.96, -1.7, 38.68], [-4.82, -2.77, 38.68], [-4.0, 0.09, 38.68], [-4.0, 0.09, 36.59], [-4.82, -2.77, 36.59], [-2.96, -1.7, 36.59], [-5.86, -0.98, 36.59], [-2.95, -1.69, 34.52], [-4.8, -2.76, 34.51], [-3.99, 0.1, 34.49], [-3.97, 0.11, 32.42], [-4.78, -2.75, 32.46], [-2.94, -1.68, 32.42], [-5.82, -0.96, 32.42], [-2.8, -1.6, 30.37], [-4.79, -2.76, 30.33], [-3.96, 0.12, 30.28], [-18.9, -8.51, 49.19], [-1.11, -0.62, 49.13], [-17.87, -10.3, 49.13], [-2.14, 1.17, 49.36], [-17.86, -10.3, 47.04], [-1.1, -0.62, 47.03], [-18.9, -8.51, 47.03], [-18.89, -8.51, 44.95], [-1.1, -0.62, 44.94], [-17.86, -10.3, 44.94], [-2.14, 1.17, 44.93], [-17.86, -10.3, 42.85], [-1.1, -0.62, 42.85], [-18.89, -8.51, 42.85], [-18.89, -8.51, 40.76], [-1.1, -0.62, 40.76], [-17.86, -10.3, 40.76], [-2.13, 1.17, 40.76], [-17.86, -10.3, 38.68], [-1.1, -0.62, 38.68], [-18.89, -8.51, 38.68], [-18.89, -8.51, 36.59], [-1.1, -0.62, 36.59], [-17.86, -10.3, 36.59], [-2.13, 1.17, 36.59], [-17.85, -10.29, 34.51], [-1.09, -0.62, 34.51], [-18.9, -8.51, 34.49], [-18.89, -8.51, 32.39], [-1.08, -0.61, 32.46], [-17.87, -10.3, 32.4], [-2.13, 1.18, 32.44], [-17.97, -10.36, 30.33], [-1.09, -0.61, 30.35], [-18.89, -8.5, 30.26], [-15.18, -6.36, 49.19], [-16.0, -9.22, 49.13], [-14.14, -8.15, 49.13], [-17.04, -7.43, 49.36], [-14.14, -8.15, 47.04], [-16.0, -9.22, 47.03], [-15.18, -6.36, 47.03], [-15.17, -6.36, 44.95], [-16.0, -9.22, 44.94], [-14.14, -8.15, 44.94], [-17.03, -7.43, 44.93], [-14.14, -8.15, 42.85], [-16.0, -9.22, 42.85], [-15.17, -6.36, 42.85], [-15.17, -6.36, 40.76], [-16.0, -9.22, 40.76], [-14.14, -8.15, 40.76], [-17.03, -7.43, 40.76], [-14.14, -8.15, 38.68], [-16.0, -9.22, 38.68], [-15.17, -6.36, 38.68], [-15.17, -6.36, 36.59], [-16.0, -9.22, 36.59], [-14.14, -8.15, 36.59], [-17.03, -7.43, 36.59], [-14.15, -8.16, 34.52], [-16.02, -9.24, 34.51], [-15.19, -6.37, 34.51], [-15.2, -6.37, 32.44], [-16.02, -9.23, 32.42], [-14.17, -8.17, 32.46], [-17.06, -7.45, 32.42], [-14.16, -8.16, 30.41], [-15.99, -9.22, 30.33], [-15.24, -6.39, 30.37], [-11.45, -4.21, 49.19], [-12.28, -7.07, 49.13], [-10.42, -6.0, 49.13], [-13.31, -5.28, 49.36], [-10.42, -6.0, 47.04], [-12.28, -7.07, 47.03], [-11.45, -4.21, 47.03], [-11.44, -4.21, 44.95], [-12.27, -7.07, 44.94], [-10.41, -6.0, 44.94], [-13.31, -5.28, 44.93], [-10.41, -6.0, 42.85], [-12.27, -7.07, 42.85], [-11.45, -4.21, 42.85], [-11.45, -4.21, 40.76], [-12.27, -7.07, 40.76], [-10.41, -6.0, 40.76], [-13.31, -5.28, 40.76], [-10.41, -6.0, 38.68], [-12.27, -7.07, 38.68], [-11.45, -4.21, 38.68], [-11.45, -4.21, 36.59], [-12.27, -7.07, 36.59], [-10.41, -6.0, 36.59], [-13.31, -5.28, 36.59], [-10.41, -6.0, 34.44], [-12.26, -7.07, 34.48], [-11.44, -4.21, 34.42], [-11.5, -4.24, 32.24], [-12.31, -7.09, 32.43], [-10.45, -6.02, 32.24], [-13.36, -5.31, 32.43], [-10.84, -6.25, 30.02], [-12.48, -7.19, 30.33], [-11.73, -4.37, 30.18]], "relaxed_positions_A": [[-4.17, -0.02, 6.64], [-6.2, -1.19, 8.7], [-2.09, -1.2, 8.66], [-2.06, 1.2, 10.08], [-4.16, -2.4, 10.14], [-4.12, 0.01, 11.56], [-6.23, -3.59, 11.56], [-4.14, 2.39, 13.85], [-6.21, -1.19, 13.85], [-6.21, 1.19, 16.16], [-2.07, 1.19, 16.16], [-8.28, 0.0, 17.67], [-4.14, 0.0, 17.67], [-4.14, 2.39, 19.18], [-6.21, -1.19, 19.18], [-2.07, 1.19, 21.49], [-6.21, 1.19, 21.49], [-4.07, 0.04, 23.66], [-0.02, -0.01, 23.66], [-6.12, -1.14, 24.99], [-4.07, 2.43, 25.3], [-2.06, 1.2, 26.74], [-4.14, -2.39, 26.52], [-5.83, -0.97, 28.62], [-10.38, -3.6, 6.64], [-12.41, -4.77, 8.7], [-8.29, -4.79, 8.66], [-8.26, -2.38, 10.08], [-10.37, -5.99, 10.14], [-10.33, -3.57, 11.56], [-12.43, -7.18, 11.56], [-10.35, -1.19, 13.85], [-12.41, -4.78, 13.85], [-12.41, -2.39, 16.16], [-8.28, -2.39, 16.16], [-14.48, -3.58, 17.67], [-10.35, -3.58, 17.67], [-10.35, -1.19, 19.18], [-12.41, -4.78, 19.18], [-8.28, -2.39, 21.49], [-12.41, -2.39, 21.49], [-10.43, -3.63, 24.02], [-6.28, -3.62, 23.65], [-12.49, -4.82, 25.68], [-8.22, -4.74, 25.32], [-8.07, -2.27, 26.65], [-10.37, -5.98, 27.33], [-9.78, -3.25, 28.85], [-16.58, -7.19, 6.64], [-18.61, -8.36, 8.7], [-14.5, -8.37, 8.66], [-14.47, -5.97, 10.08], [-16.58, -9.57, 10.14], [-16.54, -7.16, 11.56], [-0.02, -0.01, 11.56], [-16.55, -4.78, 13.85], [-18.62, -8.36, 13.85], [-18.62, -5.97, 16.16], [-14.48, -5.97, 16.16], [-20.69, -7.17, 17.67], [-16.55, -7.17, 17.67], [-16.55, -4.78, 19.18], [-18.62, -8.36, 19.18], [-14.48, -5.97, 21.49], [-18.62, -5.97, 21.49], [-16.52, -7.15, 23.75], [-12.32, -7.11, 24.05], [-18.7, -8.4, 25.17], [-14.51, -8.37, 25.31], [-14.62, -6.05, 26.92], [-16.67, -9.62, 26.62], [-16.95, -7.39, 28.64], [-7.74, -2.07, 49.26], [-8.56, -4.93, 49.2], [-6.7, -3.86, 49.2], [-9.6, -3.14, 49.43], [-6.7, -3.86, 47.11], [-8.56, -4.93, 47.11], [-7.74, -2.07, 47.11], [-7.73, -2.06, 45.02], [-8.56, -4.93, 45.02], [-6.7, -3.86, 45.01], [-9.6, -3.14, 45.01], [-6.7, -3.86, 42.93], [-8.56, -4.93, 42.93], [-7.73, -2.06, 42.93], [-7.73, -2.06, 40.84], [-8.56, -4.93, 40.84], [-6.7, -3.86, 40.84], [-9.59, -3.14, 40.84], [-6.7, -3.86, 38.75], [-8.56, -4.93, 38.75], [-7.73, -2.06, 38.75], [-7.73, -2.06, 36.67], [-8.56, -4.93, 36.67], [-6.7, -3.86, 36.67], [-9.59, -3.14, 36.67], [-6.72, -3.87, 34.59], [-8.58, -4.94, 34.53], [-7.75, -2.07, 34.59], [-7.73, -2.06, 32.54], [-8.59, -4.95, 32.38], [-6.66, -3.83, 32.54], [-9.58, -3.13, 32.37], [-6.6, -3.8, 30.54], [-8.27, -4.77, 30.39], [-7.63, -2.01, 30.4], [-4.01, 0.09, 49.26], [-4.84, -2.78, 49.2], [-2.98, -1.71, 49.2], [-5.88, -0.99, 49.43], [-2.98, -1.71, 47.11], [-4.84, -2.78, 47.11], [-4.01, 0.08, 47.11], [-4.01, 0.09, 45.02], [-4.83, -2.78, 45.02], [-2.97, -1.71, 45.01], [-5.87, -0.99, 45.01], [-2.97, -1.71, 42.93], [-4.83, -2.78, 42.93], [-4.01, 0.09, 42.93], [-4.01, 0.09, 40.84], [-4.83, -2.78, 40.84], [-2.97, -1.71, 40.84], [-5.87, -0.99, 40.84], [-2.97, -1.71, 38.75], [-4.83, -2.78, 38.75], [-4.01, 0.09, 38.75], [-4.01, 0.09, 36.67], [-4.83, -2.78, 36.67], [-2.97, -1.71, 36.67], [-5.87, -0.99, 36.67], [-2.96, -1.7, 34.59], [-4.8, -2.76, 34.59], [-4.0, 0.09, 34.57], [-3.98, 0.1, 32.48], [-4.8, -2.76, 32.53], [-2.94, -1.69, 32.49], [-5.83, -0.97, 32.49], [-2.79, -1.6, 30.44], [-4.82, -2.78, 30.42], [-3.96, 0.11, 30.36], [-18.91, -8.52, 49.26], [-1.11, -0.63, 49.2], [-17.88, -10.31, 49.2], [-2.15, 1.16, 49.43], [-17.87, -10.31, 47.11], [-1.11, -0.63, 47.11], [-18.91, -8.52, 47.11], [-18.9, -8.51, 45.02], [-1.11, -0.63, 45.02], [-17.87, -10.31, 45.01], [-2.15, 1.16, 45.01], [-17.87, -10.31, 42.93], [-1.11, -0.63, 42.93], [-18.9, -8.51, 42.93], [-18.9, -8.51, 40.84], [-1.11, -0.63, 40.84], [-17.87, -10.31, 40.84], [-2.14, 1.16, 40.84], [-17.87, -10.31, 38.75], [-1.11, -0.63, 38.75], [-18.9, -8.51, 38.75], [-18.9, -8.51, 36.67], [-1.11, -0.63, 36.67], [-17.87, -10.31, 36.67], [-2.14, 1.16, 36.67], [-17.85, -10.3, 34.58], [-1.1, -0.63, 34.59], [-18.9, -8.52, 34.57], [-18.89, -8.51, 32.46], [-1.09, -0.62, 32.54], [-17.87, -10.31, 32.48], [-2.14, 1.17, 32.52], [-17.99, -10.38, 30.41], [-1.09, -0.62, 30.45], [-18.9, -8.51, 30.35], [-15.18, -6.37, 49.26], [-16.01, -9.23, 49.2], [-14.15, -8.16, 49.2], [-17.05, -7.44, 49.43], [-14.15, -8.16, 47.11], [-16.01, -9.23, 47.11], [-15.18, -6.37, 47.11], [-15.18, -6.36, 45.02], [-16.01, -9.23, 45.02], [-14.14, -8.16, 45.01], [-17.04, -7.44, 45.01], [-14.14, -8.16, 42.93], [-16.01, -9.23, 42.93], [-15.18, -6.36, 42.93], [-15.18, -6.36, 40.84], [-16.01, -9.23, 40.84], [-14.14, -8.16, 40.84], [-17.04, -7.44, 40.84], [-14.14, -8.16, 38.75], [-16.01, -9.23, 38.75], [-15.18, -6.36, 38.75], [-15.18, -6.36, 36.67], [-16.01, -9.23, 36.67], [-14.14, -8.16, 36.67], [-17.04, -7.44, 36.67], [-14.16, -8.16, 34.59], [-16.03, -9.24, 34.58], [-15.19, -6.37, 34.6], [-15.2, -6.38, 32.51], [-16.02, -9.24, 32.49], [-14.17, -8.17, 32.53], [-17.07, -7.45, 32.49], [-14.15, -8.16, 30.48], [-15.99, -9.22, 30.42], [-15.23, -6.4, 30.46], [-11.46, -4.22, 49.26], [-12.29, -7.08, 49.2], [-10.43, -6.01, 49.2], [-13.32, -5.29, 49.43], [-10.42, -6.01, 47.11], [-12.28, -7.08, 47.11], [-11.46, -4.22, 47.11], [-11.45, -4.21, 45.02], [-12.28, -7.08, 45.02], [-10.42, -6.01, 45.01], [-13.32, -5.29, 45.01], [-10.42, -6.01, 42.93], [-12.28, -7.08, 42.93], [-11.45, -4.21, 42.93], [-11.45, -4.21, 40.84], [-12.28, -7.08, 40.84], [-10.42, -6.01, 40.84], [-13.32, -5.29, 40.84], [-10.42, -6.01, 38.75], [-12.28, -7.08, 38.75], [-11.45, -4.21, 38.75], [-11.45, -4.21, 36.67], [-12.28, -7.08, 36.67], [-10.42, -6.01, 36.67], [-13.32, -5.29, 36.67], [-10.42, -6.0, 34.52], [-12.27, -7.08, 34.57], [-11.45, -4.21, 34.51], [-11.51, -4.25, 32.31], [-12.31, -7.1, 32.5], [-10.45, -6.03, 32.33], [-13.36, -5.31, 32.51], [-10.84, -6.25, 30.08], [-12.47, -7.19, 30.42], [-11.73, -4.37, 30.27]], "largest_force_eV_per_A": 0.048}, "notes_on_the_results": {"warnings": ["RbSmS₂'s bare levels, and so the dipole, are those of its partly filled plane, and may be far from a real surface's. So may the line-up, where the crystals hardly bond.", "The joined cell has rearranged, moving an atom of Rb in RbSmS₂ by 2.0 Å, and another search could end elsewhere."]}, "run_times": ["structure search with the learned potential PET-MAD and D3 (247 atoms): 400 s on 16 vCPUs (AMD EPYC).", "r²SCAN+rVV10 potentials and edges of a bulk crystal in our DFT code, 2 runs (4 to 7 atoms): 11 to 17 s each on 16 vCPUs (AMD EPYC, Intel Xeon).", "HSE06 band edges of a bulk crystal in our DFT code (4 atoms): 29 s on 16 vCPUs (AMD EPYC).", "HSE06 band edges of a bulk crystal in our DFT code (7 atoms): 4 s on 16 vCPUs (Intel Xeon).", "r²SCAN+rVV10 relaxation of a slab in our DFT code, 4 runs (72 to 247 atoms): 198 to 1,569 s each on 16 vCPUs (AMD EPYC, Intel Xeon).", "r²SCAN+rVV10 single point of a slab in our DFT code, 5 runs (72 to 247 atoms): 139 to 600 s each on 16 vCPUs (Intel Xeon).", "r²SCAN+rVV10 relaxation of a slab in our DFT code (247 atoms): 1,620 s on 60 vCPUs (Intel Xeon).", "r²SCAN+rVV10 relaxation of a slab in our DFT code, with no result as it stopped with an error, 2 runs: 1,904 to 2,209 s each on 16 vCPUs (Intel Xeon)."]}